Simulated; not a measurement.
{"series": "Cd as a solute at steps", "what_changes": "the surface and its step", "about": "These values are gathered from the members' own records, and the series may have further members that aren't given here. A pair of members is compared in the methods that have both. The methods disagree on it if two put it in opposite orders, each by more than any stated margin, and it's otherwise too close to tell if one is within that margin. Signs are counted likewise. A percentage is null where the mean size is within the margin. Agreement between methods doesn't show that they're right.", "quantities": [{"quantity": "the binding to the step, in eV", "methods_and_checks": ["Single points in VASP on PBEsol's structures, each stretched to the method's own bulk lattice, at 0 K and with no reconstruction. The method missed our check of whether guests gather at steps: r²SCAN+rVV10 matched 27 of 29 observations on our usual k-mesh, but so does always guessing steps. The cell's size is the largest numerical error that we found. In PBEsol tests of guests on Cu, Mo and Ru, terraces about 1.5 times as wide moved the binding by 0.01 to 0.12 eV, which is 5 to 40% of those over 0.1 eV."], "members": [{"member": "the A step (close-packed, with a square microfacet) on Ni(111)", "r²SCAN+rVV10": 0.44, "PBEsol": 0.36, "RPBE": 0.38}, {"member": "the A step (close-packed, with a square microfacet) on Pd(111)", "note": "This metal is nearly magnetic, and spin wasn't tried, so r²SCAN+rVV10's values may not be of its lowest state.", "r²SCAN+rVV10": 0.08, "PBEsol": 0.12, "RPBE": 0.06}, {"member": "the B step (close-packed, with a triangular microfacet) on Ni(111)", "r²SCAN+rVV10": 0.4, "PBEsol": 0.37, "RPBE": 0.33}, {"member": "the B step (close-packed, with a triangular microfacet) on Pd(111)", "note": "This metal is nearly magnetic, and spin wasn't tried, so r²SCAN+rVV10's values may not be of its lowest state.", "r²SCAN+rVV10": 0.16, "PBEsol": 0.2, "RPBE": 0.15}, {"member": "the step along [011] on Ni(100)", "r²SCAN+rVV10": 0.09, "PBEsol": 0.1, "RPBE": 0.15}], "agreement": {"margin": 0.05, "all methods": {"on_each_member's_sign": {"agree": 5, "disagree": 0}, "on_each_pair's_order": {"agree": 7, "disagree": 0, "too_close_to_tell": 3}}, "PBEsol against r²SCAN+rVV10": {"on_each_member's_sign": {"agree": 5, "disagree": 0}, "on_each_pair's_order": {"agree": 8, "disagree": 0, "too_close_to_tell": 2}, "mean_difference": -0.004, "mean_absolute_difference_as_percent_of_the_mean_size": 17.1, "mean_absolute_difference_in_changes_between_members_as_percent_of_their_mean_size": 30.1}, "RPBE against r²SCAN+rVV10": {"on_each_member's_sign": {"agree": 5, "disagree": 0}, "on_each_pair's_order": {"agree": 7, "disagree": 0, "too_close_to_tell": 3}, "mean_difference": -0.02, "mean_absolute_difference_as_percent_of_the_mean_size": 18.8, "mean_absolute_difference_in_changes_between_members_as_percent_of_their_mean_size": 30.1}}}, {"quantity": "the energy in the edge, relative to that in the terrace, in eV", "methods_and_checks": ["Single points in VASP on PBEsol's structures, each stretched to the method's own bulk lattice, at 0 K and with no reconstruction. The method missed our check of whether guests gather at steps: r²SCAN+rVV10 matched 27 of 29 observations on our usual k-mesh, but so does always guessing steps. The cell's size is the largest numerical error that we found. In PBEsol tests of guests on Cu, Mo and Ru, terraces about 1.5 times as wide moved the binding by 0.01 to 0.12 eV, which is 5 to 40% of those over 0.1 eV."], "members": [{"member": "the A step (close-packed, with a square microfacet) on Ni(111)", "r²SCAN+rVV10": -0.39, "PBEsol": -0.34, "RPBE": -0.31}, {"member": "the A step (close-packed, with a square microfacet) on Pd(111)", "note": "This metal is nearly magnetic, and spin wasn't tried, so r²SCAN+rVV10's values may not be of its lowest state.", "r²SCAN+rVV10": -0.08, "PBEsol": -0.12, "RPBE": -0.06}, {"member": "the B step (close-packed, with a triangular microfacet) on Ni(111)", "r²SCAN+rVV10": -0.4, "PBEsol": -0.37, "RPBE": -0.33}, {"member": "the B step (close-packed, with a triangular microfacet) on Pd(111)", "note": "This metal is nearly magnetic, and spin wasn't tried, so r²SCAN+rVV10's values may not be of its lowest state.", "r²SCAN+rVV10": -0.16, "PBEsol": -0.2, "RPBE": -0.15}, {"member": "the step along [011] on Ni(100)", "r²SCAN+rVV10": -0.01, "PBEsol": -0.08, "RPBE": -0.08}], "agreement": {"margin": 0.05, "all methods": {"on_each_member's_sign": {"agree": 4, "disagree": 0, "too_close_to_tell": 1}, "on_each_pair's_order": {"agree": 8, "disagree": 0, "too_close_to_tell": 2}}, "PBEsol against r²SCAN+rVV10": {"on_each_member's_sign": {"agree": 4, "disagree": 0, "too_close_to_tell": 1}, "on_each_pair's_order": {"agree": 8, "disagree": 0, "too_close_to_tell": 2}, "mean_difference": -0.014, "mean_absolute_difference_as_percent_of_the_mean_size": 22.1, "mean_absolute_difference_in_changes_between_members_as_percent_of_their_mean_size": 28.4}, "RPBE against r²SCAN+rVV10": {"on_each_member's_sign": {"agree": 4, "disagree": 0, "too_close_to_tell": 1}, "on_each_pair's_order": {"agree": 8, "disagree": 0, "too_close_to_tell": 2}, "mean_difference": 0.022, "mean_absolute_difference_as_percent_of_the_mean_size": 24.0, "mean_absolute_difference_in_changes_between_members_as_percent_of_their_mean_size": 33.0}}}, {"quantity": "the energy in the foot, relative to that in the terrace, in eV", "methods_and_checks": ["Single points in VASP on PBEsol's structures, each stretched to the method's own bulk lattice, at 0 K and with no reconstruction. The method missed our check of whether guests gather at steps: r²SCAN+rVV10 matched 27 of 29 observations on our usual k-mesh, but so does always guessing steps. The cell's size is the largest numerical error that we found. In PBEsol tests of guests on Cu, Mo and Ru, terraces about 1.5 times as wide moved the binding by 0.01 to 0.12 eV, which is 5 to 40% of those over 0.1 eV."], "members": [{"member": "the A step (close-packed, with a square microfacet) on Ni(111)", "r²SCAN+rVV10": 0.31, "PBEsol": 0.39, "RPBE": 0.36}, {"member": "the A step (close-packed, with a square microfacet) on Pd(111)", "note": "This metal is nearly magnetic, and spin wasn't tried, so r²SCAN+rVV10's values may not be of its lowest state.", "r²SCAN+rVV10": 0.13, "PBEsol": 0.13, "RPBE": 0.09}, {"member": "the B step (close-packed, with a triangular microfacet) on Ni(111)", "r²SCAN+rVV10": 1.06, "PBEsol": 1.08, "RPBE": 0.99}, {"member": "the B step (close-packed, with a triangular microfacet) on Pd(111)", "note": "This metal is nearly magnetic, and spin wasn't tried, so r²SCAN+rVV10's values may not be of its lowest state.", "r²SCAN+rVV10": 0.19, "PBEsol": 0.23, "RPBE": 0.16}, {"member": "the step along [011] on Ni(100)", "r²SCAN+rVV10": 0.74, "PBEsol": 0.67, "RPBE": 0.62}], "agreement": {"margin": 0.05, "all methods": {"on_each_member's_sign": {"agree": 5, "disagree": 0}, "on_each_pair's_order": {"agree": 10, "disagree": 0}}, "PBEsol against r²SCAN+rVV10": {"on_each_member's_sign": {"agree": 5, "disagree": 0}, "on_each_pair's_order": {"agree": 10, "disagree": 0}, "mean_difference": 0.014, "mean_absolute_difference_as_percent_of_the_mean_size": 8.6, "mean_absolute_difference_in_changes_between_members_as_percent_of_their_mean_size": 14.1}, "RPBE against r²SCAN+rVV10": {"on_each_member's_sign": {"agree": 5, "disagree": 0}, "on_each_pair's_order": {"agree": 10, "disagree": 0}, "mean_difference": -0.042, "mean_absolute_difference_as_percent_of_the_mean_size": 12.8, "mean_absolute_difference_in_changes_between_members_as_percent_of_their_mean_size": 15.8}}}, {"quantity": "the energy added against the step, relative to that in the terrace, in eV", "methods_and_checks": ["Single points in VASP on PBEsol's structures, each stretched to the method's own bulk lattice, at 0 K and with no reconstruction. The method missed our check of whether guests gather at steps: r²SCAN+rVV10 matched 27 of 29 observations on our usual k-mesh, but so does always guessing steps. The cell's size is the largest numerical error that we found. In PBEsol tests of guests on Cu, Mo and Ru, terraces about 1.5 times as wide moved the binding by 0.01 to 0.12 eV, which is 5 to 40% of those over 0.1 eV."], "members": [{"member": "the A step (close-packed, with a square microfacet) on Ni(111)", "r²SCAN+rVV10": -0.44, "PBEsol": -0.36, "RPBE": -0.38}, {"member": "the A step (close-packed, with a square microfacet) on Pd(111)", "note": "This metal is nearly magnetic, and spin wasn't tried, so r²SCAN+rVV10's values may not be of its lowest state.", "r²SCAN+rVV10": 0.11, "PBEsol": 0.05, "RPBE": 0.08}, {"member": "the B step (close-packed, with a triangular microfacet) on Ni(111)", "r²SCAN+rVV10": -0.3, "PBEsol": -0.28, "RPBE": -0.3}, {"member": "the B step (close-packed, with a triangular microfacet) on Pd(111)", "note": "This metal is nearly magnetic, and spin wasn't tried, so r²SCAN+rVV10's values may not be of its lowest state.", "r²SCAN+rVV10": 0.16, "PBEsol": 0.11, "RPBE": 0.11}, {"member": "the step along [011] on Ni(100)", "r²SCAN+rVV10": -0.09, "PBEsol": -0.1, "RPBE": -0.15}], "agreement": {"margin": 0.05, "all methods": {"on_each_member's_sign": {"agree": 4, "disagree": 0, "too_close_to_tell": 1}, "on_each_pair's_order": {"agree": 9, "disagree": 0, "too_close_to_tell": 1}}, "PBEsol against r²SCAN+rVV10": {"on_each_member's_sign": {"agree": 4, "disagree": 0, "too_close_to_tell": 1}, "on_each_pair's_order": {"agree": 9, "disagree": 0, "too_close_to_tell": 1}, "mean_difference": -0.004, "mean_absolute_difference_as_percent_of_the_mean_size": 20.0, "mean_absolute_difference_in_changes_between_members_as_percent_of_their_mean_size": 21.7}, "RPBE against r²SCAN+rVV10": {"on_each_member's_sign": {"agree": 5, "disagree": 0}, "on_each_pair's_order": {"agree": 9, "disagree": 0, "too_close_to_tell": 1}, "mean_difference": -0.016, "mean_absolute_difference_as_percent_of_the_mean_size": 18.2, "mean_absolute_difference_in_changes_between_members_as_percent_of_their_mean_size": 18.0}}}, {"quantity": "the energy added on the terrace, relative to that in the terrace, in eV", "methods_and_checks": ["Single points in VASP on PBEsol's structures, each stretched to the method's own bulk lattice, at 0 K and with no reconstruction. The method missed our check of whether guests gather at steps: r²SCAN+rVV10 matched 27 of 29 observations on our usual k-mesh, but so does always guessing steps. The cell's size is the largest numerical error that we found. In PBEsol tests of guests on Cu, Mo and Ru, terraces about 1.5 times as wide moved the binding by 0.01 to 0.12 eV, which is 5 to 40% of those over 0.1 eV."], "members": [{"member": "the A step (close-packed, with a square microfacet) on Ni(111)", "r²SCAN+rVV10": 0.17, "PBEsol": 0.26, "RPBE": 0.03}, {"member": "the A step (close-packed, with a square microfacet) on Pd(111)", "note": "This metal is nearly magnetic, and spin wasn't tried, so r²SCAN+rVV10's values may not be of its lowest state.", "r²SCAN+rVV10": 0.84, "PBEsol": 0.79, "RPBE": 0.61}, {"member": "the B step (close-packed, with a triangular microfacet) on Ni(111)", "r²SCAN+rVV10": 0.15, "PBEsol": 0.25, "RPBE": 0.03}, {"member": "the B step (close-packed, with a triangular microfacet) on Pd(111)", "note": "This metal is nearly magnetic, and spin wasn't tried, so r²SCAN+rVV10's values may not be of its lowest state.", "r²SCAN+rVV10": 0.87, "PBEsol": 0.8, "RPBE": 0.6}, {"member": "the step along [011] on Ni(100)", "r²SCAN+rVV10": 0.23, "PBEsol": 0.29, "RPBE": 0.11}], "agreement": {"margin": 0.05, "all methods": {"on_each_member's_sign": {"agree": 3, "disagree": 0, "too_close_to_tell": 2}, "on_each_pair's_order": {"agree": 6, "disagree": 0, "too_close_to_tell": 4}}, "PBEsol against r²SCAN+rVV10": {"on_each_member's_sign": {"agree": 5, "disagree": 0}, "on_each_pair's_order": {"agree": 6, "disagree": 0, "too_close_to_tell": 4}, "mean_difference": 0.026, "mean_absolute_difference_as_percent_of_the_mean_size": 16.4, "mean_absolute_difference_in_changes_between_members_as_percent_of_their_mean_size": 22.7}, "RPBE against r²SCAN+rVV10": {"on_each_member's_sign": {"agree": 3, "disagree": 0, "too_close_to_tell": 2}, "on_each_pair's_order": {"agree": 8, "disagree": 0, "too_close_to_tell": 2}, "mean_difference": -0.176, "mean_absolute_difference_as_percent_of_the_mean_size": 38.9, "mean_absolute_difference_in_changes_between_members_as_percent_of_their_mean_size": 19.4}}}]}